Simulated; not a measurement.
{"formula": "YRhPtSi2", "space_group": "P4/nmm", "property": "Bader charges", "method": {"name": "r²SCAN, with Bader's analysis of the density", "program": "our DFT code", "known_error": "In our tests on over 100 crystals, our DFT code's and VASP's mean charges of an element differed by 0.01 e in the median, and by about 0.3 e at most, in perchlorates, where our DFT code's match a calculation with all the electrons."}, "notes": ["Sites are numbered by element in the order of the structure's list, and are given only where an element's atoms differ by 0.05 e or more.", "A Bader charge is not an oxidation state: in a salt it's usually smaller, and in an alloy it also counts how the atoms share the space.", "Our own script averages the atoms' charges, and gives any maximum of the density on a bond between two like atoms of a non-metal or metalloid to those atoms.", "Electrons between the atoms, as in an electride, count as an atom's unless the density has a maximum there.", "The values leave out spin–orbit coupling."], "values": {"mean_charges_e": {"Y": 1.81, "Rh": -1.06, "Pt": -2.36, "Si": 0.81}, "charges_of_unlike_sites_e": {"Si1": 1.05, "Si2": 0.56}, "mean_basin_volumes_Å3": {"Y": 14.6, "Rh": 19.6, "Pt": 25.5, "Si": 12.0}}, "structure": {"origin_choice": 2, "cell": {"a": 4.107, "c": 9.921}, "sites": [["Y", "2c", 0.25, 0.25, 0.2517], ["Rh", "2a", 0.75, 0.25, 0], ["Pt", "2c", 0.25, 0.25, 0.6297], ["Si", "2b", 0.75, 0.25, 0.5], ["Si", "2c", 0.25, 0.25, 0.8736]], "relaxed_in": "r²SCAN", "starting_structure": "a guess, made by putting other elements into another crystal's structure, and relaxing or resizing it with learned potentials"}, "ground_state": {"method": "r²SCAN", "program": "our DFT code", "energy_above_hull_meV_per_atom": 0, "magnetic_order": "none"}, "run_times": {"this_property": ["Our DFT code, r²SCAN single point with Bader charges (10 atoms, 576 k-points): 30 s on 4 vCPUs (AMD EPYC)."]}}